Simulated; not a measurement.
{"property": "how strain changes a point defect's energies", "host": "zinc-blende BAs", "formula": "BAs", "defect": "Sb on a site of B", "symbol": "Sb_B", "method": "Plane-wave PAW DFT, in a supercell of 256 sites with one k-point away from Γ, Gaussian smearing of 0.01 eV and no symmetry, at 0 K and without vibrations, dispersion or spin–orbit coupling. Each charge starts from its own lowest site, structure and spin, which a search of many sites, rebonded shapes and random moves had found in r²SCAN and HSE06, without strain. HSE06 relaxed the atoms to 0.005 eV/Å without strain, and to 0.01 at each strain of the series. DD-r²SCAN and r²SCAN each moved the atoms again, without strain. Each method has its own lattice and elastic constants, and its cutoff's middle is 390 eV in HSE06, 450 eV in DD-r²SCAN and 450 eV in r²SCAN. DD-r²SCAN is a dielectric-dependent global hybrid on r²SCAN, whose 10.7% of exact exchange is the inverse of r²SCAN's optical permittivity. G₀W₀ gives only the slope of the host's gap, on r²SCAN's orbitals and lattice and among 6×6×6 k-points. Each relaxed cell was searched for lower electronic states, with an open shell's net spin held. A strained one starts from the unstrained structure and magnetic order, so another form may come lower under strain. Dipoles come from the stress less the perfect supercell's, averaged over the defect's own symmetry. Charged formation energies have Kumagai and Oba's correction, with r²SCAN's static permittivity and its slope in the strain. Their dipoles take the band edge's own slope, in place of the program's estimated offset.", "known_error": "Against measurements, and as a share of their mean size, HSE06 missed the volumes of 12 dopants in Si, Ge, GaAs and diamond by 20% on average, the pressure shifts of 16 levels in Si, Ge, GaAs and InP by 19%, and the traceless dipoles of 6 defects in Si and diamond by 26%, with every clear sign right. Most of those levels' shifts are largely the band's own. No other host was checked, and so no oxide or nitride.", "definitions": "Strain and stress are positive in tension. The conventional cell's a lies along x and its b in the plane of x and y, and tensors are listed as xx, yy, zz, yz, xz and xy. The elastic dipole is minus the formation energy's slope in the strain, with the atoms' chemical potentials fixed. The relaxation volume is that energy's slope in the pressure, where 1 Å³ is 6.24 meV/GPa. It's the crystal's change of volume at a fixed number of sites. An atom's listed neighbours are only its nearest, and may leave out bonds that are over about a tenth longer. A charged defect's values depend on where its electrons go, and have the Fermi level tied to the valence band's top unless they name the conduction band. Where a strain splits either edge, dipoles and slopes take its mean, while the series takes the highest valence state and the lowest conduction one. Under biaxial strain the crystal is a film on the named plane with a free face, and under uniaxial stress a bar along the named direction with free sides, both by linear elasticity. Slopes are for the printed orientation under each equivalent plane or direction. The series takes at each sign the one that lowers the energy most, as if the defect could turn. Each charge is oriented and turned by itself, so the difference of two charges' printed slopes needn't be a level's.", "notes": [], "host_crystal": {"space_group": "F-43m", "a_b_c_Å": {"HSE06": [4.771, 4.771, 4.771], "DD-r²SCAN": [4.773, 4.773, 4.773], "r²SCAN": [4.785, 4.785, 4.785]}, "volume_per_atom_Å3": {"HSE06": 13.58, "DD-r²SCAN": 13.6, "r²SCAN": 13.69}, "bulk_modulus_GPa": {"HSE06": 146, "DD-r²SCAN": 145, "r²SCAN": 140}, "elastic_constants_in_HSE06_GPa": {"C11": 296, "C12": 71, "C44": 160}, "band_gap_eV": {"HSE06": 1.82, "DD-r²SCAN": 1.87, "r²SCAN": 1.38}, "gap_under_pressure_meV_per_GPa": {"HSE06": -6.7, "DD-r²SCAN": -6.5, "r²SCAN": -7.0, "G₀W₀": -5.5}, "dipole_to_add_per_unit_charge_for_the_conduction_band_in_HSE06_eV": [-1.0, -1.0, -1.0, 0.0, 0.0, 0.0]}, "states": [{"charge": 2, "net_spin_μB": 0, "structure_in_HSE06": {"point_group_within_0.04_Å": "-43m", "in_words": "One Sb has 4 As at 2.45 Å, and lies on a site of B, which in the perfect crystal has 4 neighbours at a mean 2.07 Å. The host's other largest moves are As by 0.39 Å, As by 0.39 Å, As by 0.39 Å and As by 0.39 Å.", "nearest_atoms_Å": ["Sb 0.00 0.00 0.00", "As 1.42 -1.42 -1.42", "As -1.42 1.42 -1.42", "As -1.42 -1.42 1.42", "As 1.42 1.42 1.42"]}, "Bader_charges_and_volumes_in_HSE06": "Sb +0.50 e and 21.4 Å³; the perfect host's As -0.20 e and 18.5 Å³; the perfect host's B +0.20 e and 8.7 Å³", "elastic_dipole_eV": {"HSE06": [22.9, 22.9, 22.9, 0.0, 0.0, 0.0], "DD-r²SCAN": [23.2, 23.2, 23.2, 0.0, 0.0, 0.0], "r²SCAN": [22.9, 22.9, 22.9, 0.0, 0.0, 0.0]}, "relaxation_volume_Å3": {"HSE06": 25.2, "DD-r²SCAN": 25.6, "r²SCAN": 26.1}, "relaxation_volume_with_the_Fermi_level_at_the_conduction_band_Å3": {"HSE06": 23.1, "DD-r²SCAN": 23.6, "r²SCAN": 23.9}, "slopes_of_the_formation_energy": {"meV_per_%_of_biaxial_strain": {"(0 0 1), (0 1 0), (1 0 0)": {"HSE06": -349, "DD-r²SCAN": -357, "r²SCAN": -353}}, "meV_per_%_of_strain_under_uniaxial_stress": {"[1 1 0], [1 -1 0], [1 0 -1], [0 1 1], [0 1 -1], [1 0 1]": {"HSE06": -171, "DD-r²SCAN": -175, "r²SCAN": -174}}}}, {"charge": 1, "net_spin_μB": 1, "structure_in_HSE06": {"point_group_within_0.04_Å": "-43m", "in_words": "One Sb has 4 As at 2.50 Å, and lies on a site of B, which in the perfect crystal has 4 neighbours at a mean 2.07 Å. The host's other largest moves are As by 0.43 Å, As by 0.43 Å, As by 0.43 Å and As by 0.43 Å. The largest moments, in μB, are 0.10 on As, 0.10 on As, 0.10 on As and 0.10 on As.", "nearest_atoms_Å": ["Sb 0.00 0.00 0.00", "As 1.44 1.44 1.44", "As 1.44 -1.44 -1.44", "As -1.44 1.44 -1.44", "As -1.44 -1.44 1.44"]}, "Bader_charges_and_volumes_in_HSE06": "Sb +0.49 e and 21.8 Å³", "elastic_dipole_eV": {"HSE06": [22.8, 22.8, 22.8, 0.0, 0.0, 0.0], "DD-r²SCAN": [23.2, 23.2, 23.2, 0.0, 0.0, 0.0], "r²SCAN": [22.8, 22.8, 22.8, 0.0, 0.0, 0.0]}, "relaxation_volume_Å3": {"HSE06": 25.1, "DD-r²SCAN": 25.6, "r²SCAN": 26.0}, "relaxation_volume_with_the_Fermi_level_at_the_conduction_band_Å3": {"HSE06": 24.0, "DD-r²SCAN": 24.6, "r²SCAN": 24.9}, "slopes_of_the_formation_energy": {"meV_per_%_of_biaxial_strain": {"(0 0 1), (0 1 0), (1 0 0)": {"HSE06": -347, "DD-r²SCAN": -357, "r²SCAN": -351}}, "meV_per_%_of_strain_under_uniaxial_stress": {"[1 1 0], [1 -1 0], [1 0 -1], [0 1 1], [0 1 -1], [1 0 1]": {"HSE06": -170, "DD-r²SCAN": -175, "r²SCAN": -173}}}}, {"charge": 0, "net_spin_μB": 0, "structure_in_HSE06": {"point_group_within_0.04_Å": "3m", "in_words": "One Sb has 3 As at 2.50 Å and 1 As at 2.68 Å, and lies 0.26 Å from a site of B, which in the perfect crystal has 4 neighbours at a mean 2.07 Å. The host's other largest moves are As by 0.88 Å, As by 0.34 Å, As by 0.34 Å and As by 0.34 Å.", "nearest_atoms_Å": ["Sb 0.00 0.00 0.00", "As 1.55 1.55 1.21", "As 1.55 -1.21 -1.55", "As -1.21 1.55 -1.55", "As -1.55 -1.55 1.55"]}, "Bader_charges_and_volumes_in_HSE06": "Sb +0.52 e and 21.8 Å³", "elastic_dipole_eV": {"HSE06": [22.3, 22.3, 22.3, -3.2, -3.2, 3.2], "DD-r²SCAN": [22.7, 22.7, 22.7, -3.2, -3.2, 3.2], "r²SCAN": [22.3, 22.3, 22.3, -2.8, -2.8, 2.8]}, "relaxation_volume_Å3": {"HSE06": 24.6, "DD-r²SCAN": 25.1, "r²SCAN": 25.5}, "slopes_of_the_formation_energy": {"meV_per_%_of_biaxial_strain": {"(0 0 1), (0 1 0), (1 0 0)": {"HSE06": -340, "DD-r²SCAN": -349, "r²SCAN": -344}}, "meV_per_%_of_strain_under_uniaxial_stress": {"[1 1 0], [1 0 -1], [0 1 -1]": {"HSE06": -199, "DD-r²SCAN": -205, "r²SCAN": -198}, "[1 -1 0], [0 1 1], [1 0 1]": {"HSE06": -135, "DD-r²SCAN": -139, "r²SCAN": -141}}}}], "levels": [{"transition": "(+2/+1)", "above_the_valence_band_eV": {"HSE06": 0.99, "DD-r²SCAN": 0.96, "r²SCAN": 0.61}, "growth_of_its_distance_from_the_valence_band_meV_per_GPa": {"HSE06": -1, "DD-r²SCAN": 0, "r²SCAN": -1}, "growth_of_its_distance_from_the_conduction_band_meV_per_GPa": {"HSE06": -6, "DD-r²SCAN": -6, "r²SCAN": -6}}, {"transition": "(+1/0)", "above_the_valence_band_eV": {"HSE06": 1.32, "DD-r²SCAN": 1.33, "r²SCAN": 1.01}, "growth_of_its_distance_from_the_valence_band_meV_per_GPa": {"HSE06": -3, "DD-r²SCAN": -3, "r²SCAN": -3}, "growth_of_its_distance_from_the_conduction_band_meV_per_GPa": {"HSE06": -4, "DD-r²SCAN": -3, "r²SCAN": -4}}], "agreement_of_the_methods": "Each of the defect's volumes and slopes has 3 methods. Of the 13 that aren't close to zero, they agree on every sign, and their range is a median 3% of the largest size.", "series_in_HSE06": {"hydrostatic_pressure": {"volume_change_%": [-1.5, 0.0, 1.5], "pressure_GPa": [2.26, 0.0, -2.11], "band_gap_eV": [1.804, 1.819, 1.834], "charge_+2": {"change_in_formation_energy_meV": [348, 0, -338], "the_same_at_the_conduction_band_meV": [318, 0, -308], "mean_distance_from_Sb_to_its_4_nearest_As_Å": [2.445, 2.454, 2.464]}, "charge_+1": {"change_in_formation_energy_meV": [347, 0, -338], "the_same_at_the_conduction_band_meV": [331, 0, -323], "mean_distance_from_Sb_to_its_4_nearest_As_Å": [2.487, 2.497, 2.508]}, "charge_0": {"change_in_formation_energy_meV": [339, 0, -331], "mean_distance_from_Sb_to_its_4_nearest_As_Å": [2.537, 2.549, 2.56]}, "(+2/+1)_above_the_valence_band_eV": [0.989, 0.991, 0.991], "(+1/0)_above_the_valence_band_eV": [1.31, 1.317, 1.324]}, "biaxial_strain_on_(0 0 1)_unless_another_is_named": {"strain_%": [-2.0, -1.0, 0.0, 1.0, 2.0], "stress_GPa": [-7.17, -3.45, 0.0, 3.2, 6.18], "volume_change_per_unit_strain": 1.52, "band_gap_eV": [1.547, 1.685, 1.819, 1.603, 1.396], "rise_of_the_valence_top_beyond_its_mean_slope_meV": [111, 53, 0, 99, 195], "what_spin–orbit_coupling_would_add_to_that_rise_meV": [-2, -1, 0, -33, -47], "charge_+2": {"change_in_formation_energy_meV": [928, 457, 0, -147, -296], "the_same_at_the_conduction_band_meV": [384, 188, 0, -579, -1143], "mean_distance_from_Sb_to_its_4_nearest_As_Å": [2.435, 2.445, 2.454, 2.464, 2.474]}, "charge_+1": {"change_in_formation_energy_meV": [795, 398, 0, -251, -511], "the_same_at_the_conduction_band_meV": [523, 263, 0, -467, -934], "mean_distance_from_Sb_to_its_4_nearest_As_Å": [2.475, 2.486, 2.497, 2.508, 2.518]}, "charge_0": {"change_in_formation_energy_meV": [654, 333, 0, -348, -716], "mean_distance_from_Sb_to_its_4_nearest_As_Å": [2.523, 2.536, 2.549, 2.559, 2.566]}, "(+2/+1)_above_the_valence_band_eV": [0.858, 0.932, 0.991, 0.887, 0.777], "(+1/0)_above_the_valence_band_eV": [1.176, 1.253, 1.317, 1.22, 1.112]}, "uniaxial_stress_along_[1 1 0]_unless_another_is_named": {"strain_%": [-1.0, 0.0, 1.0], "stress_GPa": [-3.36, 0.0, 3.17], "volume_change_per_unit_strain": 0.75, "band_gap_eV": [1.709, 1.819, 1.705], "rise_of_the_valence_top_beyond_its_mean_slope_meV": [70, 0, 48], "what_spin–orbit_coupling_would_add_to_that_rise_meV": [-26, 0, -14], "charge_+2": {"change_in_formation_energy_meV": [312, 0, -75], "the_same_at_the_conduction_band_meV": [92, 0, -303], "mean_distance_from_Sb_to_its_4_nearest_As_Å": [2.45, 2.454, 2.459]}, "charge_+1": {"change_in_formation_energy_meV": [225, 0, -149], "the_same_at_the_conduction_band_meV": [115, 0, -263], "mean_distance_from_Sb_to_its_4_nearest_As_Å": [2.492, 2.497, 2.501]}, "charge_0": {"direction": ["[1 -1 0]", null, "[1 1 0]"], "change_in_formation_energy_meV": [128, 0, -217], "mean_distance_from_Sb_to_its_4_nearest_As_Å": [2.543, 2.549, 2.552]}, "(+2/+1)_above_the_valence_band_eV": [0.904, 0.991, 0.916], "(+1/0)_above_the_valence_band_eV": [1.22, 1.317, 1.25]}}, "run_times": ["HSE06 relaxation and search for lower states of the perfect supercell, in the DFT code (256 atoms): 41 s on one H200.", "HSE06 relaxation and search for lower states, in the DFT code, 3 runs (256 atoms): 50 to 63 s each on one H100.", "HSE06 relaxations and searches for lower states under strain of the perfect supercell, in the DFT code, 4 runs (256 atoms): 72 to 138 s each on one H200.", "HSE06 relaxations and searches for lower states under strain, in the DFT code, 3 runs (256 atoms): 302 to 345 s each on one H100.", "DD-r²SCAN relaxation and search for lower states of the perfect supercell, in the DFT code (256 atoms): 54 s on one H200.", "DD-r²SCAN relaxation and search for lower states, in the DFT code, 3 runs (256 atoms): 58 to 92 s each on one H100.", "r²SCAN relaxation and search for lower states of the perfect supercell, in the DFT code (256 atoms): 276 s on 16 vCPUs (AMD EPYC).", "r²SCAN relaxation and search for lower states, in the DFT code, 3 runs (256 atoms): 317 to 874 s each on 16 vCPUs (AMD EPYC 9755, Intel Xeon 6975P-C, Intel Xeon Platinum 8488C)."]}